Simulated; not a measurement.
{"formula": "Ti5Si3N", "space_group": "P6_3/mcm", "property": "Bader charges", "method": {"name": "r²SCAN, with Bader's analysis of the density", "program": "our DFT code", "known_error": "In our tests on over 100 crystals, our DFT code's and VASP's mean charges of an element differed by 0.01 e in the median, and by about 0.3 e at most, in perchlorates, where our DFT code's match a calculation with all the electrons."}, "notes": ["Sites are numbered by element in the order of the structure's list, and are given only where an element's atoms differ by 0.05 e or more.", "A Bader charge is not an oxidation state: in a salt it's usually smaller, and in an alloy it also counts how the atoms share the space.", "Our own script averages the atoms' charges, and gives any maximum of the density on a bond between two like atoms of a non-metal or metalloid to those atoms.", "Electrons between the atoms, as in an electride, count as an atom's unless the density has a maximum there."], "values": {"mean_charges_e": {"Ti": 1.33, "Si": -1.65, "N": -1.72}, "charges_of_unlike_sites_e": {"Ti1": 1.13, "Ti2": 1.47}, "mean_basin_volumes_Å3": {"Ti": 9.9, "Si": 20.7, "N": 10.8}}, "structure": {"cell": {"a": 7.401, "c": 5.152}, "sites": [["Ti", "4d", "1/3", "2/3", 0], ["Ti", "6g", 0.2291, 0, 0.25], ["Si", "6g", 0.5905, 0, 0.25], ["N", "2b", 0, 0, 0]], "relaxed_in": "r²SCAN", "starting_structure": "a guess, made by putting other elements into another crystal's structure, and relaxing or resizing it with learned potentials"}, "ground_state": {"method": "r²SCAN", "program": "our DFT code", "energy_above_hull_meV_per_atom": 0, "magnetic_order": "none"}, "run_times": {"this_property": ["Our DFT code, r²SCAN single point with Bader charges (18 atoms, 490 k-points): 35 s on 4 vCPUs (AMD EPYC)."]}}